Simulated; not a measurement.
{"material": "Im-3m V(110) on Pnma Mg₂SiO₄(100)", "family": "metals on semiconductors and insulators", "design": {"substrate": "Mg2SiO4", "film": "V", "fit": 1}, "method": "One abrupt interface between two stoichiometric slabs in vacuum, at 0 K, with the film strained to the substrate. Indices are on the axes of each space group's standard setting. Each crystal was relaxed beforehand in r²SCAN+rVV10 in VASP. The learned potential PET-MAD ranked its faces and endings, and with D3 chose the arrangement, and but for magnetic metals and some other magnets set the film's thinning and inner displacements and each slab's far face, which DFT holds as they are. r²SCAN+rVV10 in our DFT code (PAW, 480 eV, dipole correction) relaxed up to 6 Å on each side of the interface, and the same atoms of each slab alone, for up to three pairs of endings. The values are those of the pair with the highest work of separation less the cost of its two cuts, which is the potential's less what the bare slabs gain in DFT. Band edges are those of the unstrained bulk crystals in HSE06, plus any spin–orbit shift from r²SCAN in VASP, lined up by the atoms' potentials in each slab's middle, and followed to the interface along any field there.", "check_against_measurements": {"summary": "The barriers were compared with published measurements on 249 pairs, whatever face was measured and with a pair's two barriers related by its measured gap, and were 0.45 eV off for electrons and 0.53 for holes (root mean square), with the largest misses on wide gaps. Their differences between two substrates under one metal beat predicting none, though for electrons only narrowly without the gaps of over 5 eV, but those between two metals on one substrate didn't: they were 0.44 eV off against 0.38, though 70% of those measured at 0.2 eV or more had the right sign. The works were compared with those of 62 pairs, mostly from liquid drops on ceramics or glass and then raised by 28% (the median by which the solid metals' calculated surface energies exceed their liquids' measured surface tensions), and were 0.76 J/m² too high on average, most of all on nitrides, SiC and diamond, and their differences were worse than predicting none (1.04 against 0.54 J/m²). The dipole is unchecked. Where two metals' barriers were calculated to differ by 0.65 eV or more, the measured difference was typically a third of that, so a ranking of metals is the calculation's, and may not hold in real contacts. The 25 electron barriers that were calculated at 0.6 eV or less, with 1.5 eV or more for holes, were 0.5 eV too low on average. About a fifth of the library was added after this comparison: most of its magnets, ordered alloys and semimetals, every crystal of over 24 atoms, and those with Pr, Nd or a noble gas. Eleven electron barriers with those metals, seven of them Cr's, were then 0.77 eV off, or 0.43 without Cr on BN, which was 2.2 eV too low. Three more were stopped unfinished.", "properties": {"electron barrier": {"bar": "missed, with an error in a change of substrate of 0.63 eV, against a bar of 0.40 and 1.31 for predicting no change", "least_change_taken_as_resolved": "0.65 eV"}, "hole barrier": {"bar": "missed, with an error in a change of substrate of 0.80 eV, against a bar of 0.40 and 1.71 for predicting no change", "least_change_taken_as_resolved": "0.8 eV"}}, "failed": {"a barrier's change between two metals on one substrate": "an error of 0.44 eV, against a bar of 0.40 and 0.38 for predicting no change", "work of separation": "an error in a change of 1.04 J/m², against a bar of 0.45 and 0.54 for predicting no change"}}, "known_limit": "Against measurements of liquid metals on crystals with a gap, this method's works of separation did worse than predicting no change. They are those of ideal, clean faces, and can be many times the measured ones, above all on diamond, SiC and nitrides.", "warnings": ["V is taken to have no magnetic order, and so has no spin here, whether or not r²SCAN would give it a moment.", "Only those faces of Mg₂SiO₄ that have small cells were tried, so it may have one of lower energy.", "Nothing tests how far the two crystals would react in time, or whether this interface could be grown. Other faces, endings or oxygen contents can give very different values."], "substrate": {"formula": "Mg2SiO4", "space_group": "Pnma", "lattice_lengths_A": [10.116, 5.941, 4.739], "face": "(100)", "cells_in_the_ending": 1, "outer_planes_before_relaxing": "Mg, O₂ at 0.6 Å, SiO at 1.3 Å, O at 1.7 Å", "on_the_relaxed_bare_face": "each element's outermost atom lies at a depth of 0.0 Å for Mg, 0.2 Å for O and 0.9 Å for Si", "hse06_gap_eV": 6.78, "r2scan_rvv10_gap_without_spin_orbit_coupling_eV": 5.67, "spin_orbit_coupling_included": false, "bare_ionisation_energy_eV": 6.59, "bare_electron_affinity_eV": -0.19}, "film": {"formula": "V", "space_group": "Im-3m", "lattice_lengths_A": [2.979, 2.979, 2.979], "face": "(110)", "cells_in_the_ending": 1, "outer_planes_before_relaxing": "V, V at 2.1 Å", "note": "The lattice lengths are the unstrained crystal's, and the bare levels the strained film's.", "bare_work_function_eV": 4.93}, "fit": "9 cells of V(110) on 2 of Mg₂SiO₄(100), with [1-13] along [001], in 56.3 Å² and 166 atoms; the film is strained by +4.4% and −4.5% in the plane and +0.2% along its normal", "values": {"electron_barrier_eV": 2.1, "hole_barrier_eV": 4.68, "work_of_separation_J_per_m2": 1.34, "shortest_distance_across_A": 2.14, "interface_dipole_eV": 3.02}, "standard_errors": {}, "definitions": {"electron_barrier_eV": "The substrate's conduction edge less the Fermi level.", "hole_barrier_eV": "The Fermi level less the substrate's valence edge.", "work_of_separation_J_per_m2": "The energy to part the interface into two relaxed slabs, with the film still strained.", "shortest_distance_across_A": "The shortest distance between an atom of the substrate and one of the film.", "interface_dipole_eV": "How far joining raises the film's levels against the substrate's, from where a common vacuum level puts them."}, "search": ["the learned potential PET-MAD, with D3's dispersion, relaxed 32 placings, and has a work of separation of 1.51 J/m² for this one", "Mg₂SiO₄ ends, before relaxing and in one cell of its face, in Mg, O₂ at 0.6 Å, SiO at 1.3 Å, O at 1.7 Å"], "other_endings": [], "bonding": "shortest distance across 2.14 Å (V–O, the film's atom first); contacts within 1.17 times their covalent radii and 0.7 Å of both atoms' shortest: V–O 7.1 per nm² at 2.14–2.34 Å, V–Mg 10.7 per nm² at 2.59–3.23 Å", "structure": {"cell_A": [[4.739, 0.0, 0.0], [0.0, 11.882, 0.0], [0.0, 0.0, 44.8]], "symbols": "Mg O O Si O O Mg Mg O O Si O O Mg Mg O O Si O O Mg Mg O O Si O O Mg Mg O O Si O O Mg Mg O O Si O O Mg Mg O O Si O O Mg Mg O O Si O O Mg Mg O O Si O O Mg Mg O O Si O O Mg Mg O O Si O O Mg Mg O O Si O O Mg Mg O O Si O O Mg Mg O O Si O O Mg Mg O O Si O O Mg Mg O O Si O O Mg V V V V V V V V V V V V V V V V V V V V V V V V V V V V V V V V V V V V V V V V V V V V V V V V V V V V V V", "substrate_atoms": 112, "positions_from_the_learned_potential_A": [[2.18, 4.46, 6.65], [1.32, 0.15, 6.86], [1.33, 2.82, 6.86], [1.98, 1.49, 7.53], [3.56, 1.49, 7.69], [3.47, 4.46, 8.04], [4.7, 2.93, 8.52], [4.7, 0.05, 8.52], [1.27, 1.49, 9.05], [1.12, 4.46, 9.44], [2.72, 4.46, 9.54], [3.43, 5.75, 10.23], [3.43, 3.16, 10.23], [2.39, 1.49, 10.77], [0.05, 4.46, 11.34], [1.06, 0.19, 11.95], [1.06, 2.78, 11.95], [0.35, 1.49, 12.65], [3.47, 1.49, 12.68], [3.69, 4.46, 13.05], [2.37, 2.97, 13.6], [2.37, 0.0, 13.6], [1.05, 1.49, 14.15], [1.27, 4.46, 14.53], [4.39, 4.46, 14.55], [3.68, 5.75, 15.26], [3.68, 3.16, 15.26], [4.7, 1.49, 15.86], [2.33, 4.46, 16.4], [1.31, 0.19, 17.01], [1.31, 2.78, 17.01], [2.02, 1.49, 17.71], [3.64, 1.49, 17.73], [3.42, 4.46, 18.11], [0.0, 2.97, 18.66], [0.0, 0.0, 18.66], [1.32, 1.49, 19.21], [1.1, 4.46, 19.59], [2.72, 4.46, 19.61], [3.43, 5.75, 20.32], [3.43, 3.16, 20.32], [2.41, 1.48, 20.91], [0.02, 4.45, 21.47], [1.06, 0.16, 22.05], [1.04, 2.76, 22.03], [0.34, 1.46, 22.71], [3.47, 1.46, 22.84], [3.63, 4.45, 23.24], [2.31, 3.0, 23.74], [2.34, 11.84, 23.78], [1.08, 1.46, 24.19], [1.18, 4.46, 24.58], [4.33, 4.46, 24.75], [3.67, 5.81, 25.41], [3.6, 3.14, 25.43], [0.01, 1.55, 25.77], [2.18, 10.4, 6.65], [1.32, 6.09, 6.86], [1.33, 8.76, 6.86], [1.98, 7.43, 7.53], [3.56, 7.43, 7.69], [3.47, 10.4, 8.04], [4.7, 8.87, 8.52], [4.7, 5.99, 8.52], [1.27, 7.43, 9.05], [1.12, 10.4, 9.44], [2.72, 10.4, 9.54], [3.43, 11.69, 10.23], [3.43, 9.1, 10.23], [2.39, 7.43, 10.77], [0.05, 10.4, 11.34], [1.06, 6.13, 11.95], [1.06, 8.72, 11.95], [0.35, 7.43, 12.65], [3.47, 7.43, 12.68], [3.69, 10.4, 13.05], [2.37, 8.91, 13.6], [2.37, 5.94, 13.6], [1.05, 7.43, 14.15], [1.27, 10.4, 14.53], [4.39, 10.4, 14.55], [3.68, 11.69, 15.26], [3.68, 9.1, 15.26], [4.7, 7.43, 15.86], [2.33, 10.4, 16.4], [1.31, 6.13, 17.01], [1.31, 8.72, 17.01], [2.02, 7.43, 17.71], [3.64, 7.43, 17.73], [3.42, 10.4, 18.11], [0.0, 8.91, 18.66], [0.0, 5.94, 18.66], [1.32, 7.43, 19.21], [1.1, 10.4, 19.59], [2.72, 10.4, 19.61], [3.43, 11.69, 20.32], [3.43, 9.1, 20.32], [2.43, 7.43, 20.89], [0.03, 10.4, 21.48], [1.06, 6.13, 22.0], [1.08, 8.76, 22.02], [0.37, 7.45, 22.67], [3.5, 7.44, 22.79], [3.72, 10.43, 23.38], [2.41, 8.93, 23.79], [2.33, 5.91, 23.72], [1.14, 7.44, 24.14], [1.3, 10.36, 24.73], [4.43, 10.36, 24.9], [3.82, 11.67, 25.69], [3.73, 9.01, 25.53], [0.09, 7.37, 25.69], [4.44, 4.04, 38.15], [3.13, 3.39, 36.18], [4.45, 4.05, 34.05], [3.13, 3.41, 31.96], [4.45, 4.07, 29.84], [3.18, 3.3, 27.5], [0.22, 6.68, 38.15], [3.65, 6.03, 36.18], [0.24, 6.69, 34.05], [3.66, 6.04, 31.93], [0.2, 6.68, 29.81], [3.6, 5.9, 27.56], [2.33, 5.36, 38.15], [1.02, 4.71, 36.18], [2.34, 5.37, 34.05], [1.03, 4.73, 31.96], [2.32, 5.37, 29.8], [1.05, 4.69, 27.85], [0.75, 9.32, 38.15], [4.18, 8.67, 36.18], [0.76, 9.33, 34.05], [4.18, 8.68, 31.92], [0.74, 9.36, 29.77], [4.08, 8.77, 27.72], [2.86, 8.0, 38.15], [1.55, 7.35, 36.18], [2.87, 8.01, 34.05], [1.55, 7.37, 31.94], [2.84, 8.04, 29.81], [1.54, 7.33, 27.99], [1.28, 0.08, 38.15], [4.71, 11.31, 36.18], [1.29, 0.09, 34.05], [4.71, 11.28, 31.94], [1.29, 0.05, 29.83], [4.7, 11.39, 27.73], [3.38, 10.64, 38.15], [2.07, 9.99, 36.18], [3.4, 10.65, 34.05], [2.08, 9.99, 31.93], [3.37, 10.64, 29.75], [1.92, 9.96, 27.57], [1.8, 2.72, 38.15], [0.49, 2.07, 36.18], [1.82, 2.73, 34.05], [0.49, 2.06, 31.98], [1.87, 2.76, 29.94], [0.59, 2.15, 28.19], [3.91, 1.4, 38.15], [2.6, 0.75, 36.18], [3.92, 1.41, 34.05], [2.6, 0.73, 31.96], [3.91, 1.36, 29.9], [2.57, 0.76, 27.83]], "relaxed_positions_A": [[2.18, 4.46, 6.65], [1.32, 0.15, 6.86], [1.33, 2.82, 6.86], [1.98, 1.49, 7.53], [3.56, 1.49, 7.69], [3.47, 4.46, 8.04], [4.7, 2.93, 8.52], [4.7, 0.05, 8.52], [1.27, 1.49, 9.05], [1.12, 4.46, 9.44], [2.72, 4.46, 9.54], [3.43, 5.75, 10.23], [3.43, 3.16, 10.23], [2.39, 1.49, 10.77], [0.05, 4.46, 11.34], [1.06, 0.19, 11.95], [1.06, 2.78, 11.95], [0.35, 1.49, 12.65], [3.47, 1.49, 12.68], [3.69, 4.46, 13.05], [2.37, 2.97, 13.6], [2.37, 0.0, 13.6], [1.05, 1.49, 14.15], [1.27, 4.46, 14.53], [4.39, 4.46, 14.55], [3.68, 5.75, 15.26], [3.68, 3.16, 15.26], [4.7, 1.49, 15.86], [2.33, 4.46, 16.4], [1.31, 0.19, 17.01], [1.31, 2.78, 17.01], [2.02, 1.49, 17.71], [3.64, 1.49, 17.73], [3.42, 4.46, 18.11], [0.0, 2.97, 18.66], [0.0, 0.0, 18.66], [1.32, 1.49, 19.21], [1.1, 4.46, 19.59], [2.72, 4.46, 19.61], [3.43, 5.75, 20.32], [3.43, 3.16, 20.32], [2.41, 1.48, 20.92], [0.02, 4.45, 21.48], [1.07, 0.17, 22.03], [1.05, 2.77, 22.03], [0.35, 1.47, 22.72], [3.48, 1.47, 22.84], [3.64, 4.45, 23.25], [2.32, 3.0, 23.75], [2.35, 11.83, 23.76], [1.09, 1.47, 24.2], [1.19, 4.45, 24.57], [4.34, 4.46, 24.76], [3.7, 5.81, 25.46], [3.62, 3.15, 25.46], [0.05, 1.55, 25.79], [2.18, 10.4, 6.65], [1.32, 6.09, 6.86], [1.33, 8.76, 6.86], [1.98, 7.43, 7.53], [3.56, 7.43, 7.69], [3.47, 10.4, 8.04], [4.7, 8.87, 8.52], [4.7, 5.99, 8.52], [1.27, 7.43, 9.05], [1.12, 10.4, 9.44], [2.72, 10.4, 9.54], [3.43, 11.69, 10.23], [3.43, 9.1, 10.23], [2.39, 7.43, 10.77], [0.05, 10.4, 11.34], [1.06, 6.13, 11.95], [1.06, 8.72, 11.95], [0.35, 7.43, 12.65], [3.47, 7.43, 12.68], [3.69, 10.4, 13.05], [2.37, 8.91, 13.6], [2.37, 5.94, 13.6], [1.05, 7.43, 14.15], [1.27, 10.4, 14.53], [4.39, 10.4, 14.55], [3.68, 11.69, 15.26], [3.68, 9.1, 15.26], [4.7, 7.43, 15.86], [2.33, 10.4, 16.4], [1.31, 6.13, 17.01], [1.31, 8.72, 17.01], [2.02, 7.43, 17.71], [3.64, 7.43, 17.73], [3.42, 10.4, 18.11], [0.0, 8.91, 18.66], [0.0, 5.94, 18.66], [1.32, 7.43, 19.21], [1.1, 10.4, 19.59], [2.72, 10.4, 19.61], [3.43, 11.69, 20.32], [3.43, 9.1, 20.32], [2.43, 7.43, 20.91], [0.03, 10.39, 21.5], [1.07, 6.13, 22.0], [1.08, 8.74, 22.01], [0.38, 7.44, 22.68], [3.51, 7.43, 22.8], [3.72, 10.43, 23.35], [2.42, 8.92, 23.79], [2.35, 5.9, 23.72], [1.15, 7.42, 24.15], [1.3, 10.36, 24.64], [4.45, 10.35, 24.86], [3.89, 11.65, 25.69], [3.78, 9.0, 25.5], [0.15, 7.38, 25.73], [4.37, 4.04, 38.25], [3.06, 3.39, 36.27], [4.38, 4.06, 34.14], [3.05, 3.41, 32.04], [4.38, 4.09, 29.92], [3.1, 3.33, 27.57], [0.16, 6.69, 38.25], [3.58, 6.03, 36.27], [0.17, 6.7, 34.14], [3.61, 6.06, 32.01], [0.14, 6.69, 29.91], [3.55, 5.9, 27.59], [2.26, 5.36, 38.25], [0.95, 4.71, 36.27], [2.28, 5.38, 34.14], [0.95, 4.73, 32.06], [2.24, 5.36, 29.92], [0.99, 4.7, 27.98], [0.68, 9.33, 38.25], [4.11, 8.67, 36.27], [0.7, 9.34, 34.14], [4.11, 8.69, 32.01], [0.67, 9.37, 29.88], [4.03, 8.75, 27.81], [2.79, 8.01, 38.25], [1.48, 7.35, 36.27], [2.8, 8.02, 34.14], [1.49, 7.37, 32.05], [2.78, 8.05, 29.94], [1.48, 7.3, 28.12], [1.21, 0.08, 38.25], [4.64, 11.31, 36.27], [1.22, 0.1, 34.14], [4.65, 11.28, 32.05], [1.23, 0.07, 29.97], [4.64, 11.43, 27.77], [3.32, 10.65, 38.25], [2.0, 9.99, 36.27], [3.33, 10.66, 34.14], [2.03, 10.01, 32.03], [3.3, 10.65, 29.86], [1.81, 9.95, 27.8], [1.74, 2.72, 38.25], [0.43, 2.07, 36.27], [1.75, 2.74, 34.14], [0.42, 2.07, 32.09], [1.78, 2.76, 30.04], [0.49, 2.12, 28.28], [3.84, 1.4, 38.25], [2.53, 0.75, 36.27], [3.86, 1.42, 34.14], [2.55, 0.74, 32.05], [3.83, 1.38, 30.02], [2.51, 0.79, 27.95]], "largest_force_eV_per_A": 0.066}, "run_times": ["structure search with the learned potential PET-MAD and D3 (166 atoms): 520 s on 16 vCPUs (AMD EPYC).", "r²SCAN+rVV10 potentials and edges of a bulk crystal in our DFT code (28 atoms): 7 s on 16 vCPUs (Intel Xeon).", "HSE06 band edges of a bulk crystal in our DFT code (28 atoms): 14 s on 16 vCPUs (Intel Xeon).", "r²SCAN+rVV10 relaxation of a slab in our DFT code, 3 runs (54 to 166 atoms): 73 to 1,056 s each on 16 vCPUs (AMD EPYC, Intel Xeon).", "r²SCAN+rVV10 single point of a slab in our DFT code (166 atoms): 302 s on 60 vCPUs (AMD EPYC).", "r²SCAN+rVV10 single point of a slab in our DFT code, 2 runs (54 to 112 atoms): 127 to 158 s each on 16 vCPUs (AMD EPYC)."]}